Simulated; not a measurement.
{"series": "Adsorption of the hydrides of group 15 on amorphous HfO₂ with 6.7 F per nm²", "what_changes": "the element", "about": "These values are gathered from the members' own records, and the series may have further members that aren't given here. A pair of members is compared in the methods that have both. The methods disagree on it if two put it in opposite orders, each by more than any stated margin, and it's otherwise too close to tell if one is within that margin. Signs are counted likewise. A percentage is null where the mean size is within the margin. Agreement between methods doesn't show that they're right.", "quantities": [{"quantity": "adsorption energy, in eV", "methods_and_checks": ["Plane-wave PAW DFT, with one adsorbate in a periodic slab's cell. A learned potential proposed the poses, r²SCAN+rVV10 relaxed the best, and the other functionals took its lowest structure, which they relaxed again on metals and left as it was elsewhere, so another form may be lower in them. Each value is for the lowest structure found in which the adsorbate stays whole, counted from the clean slab and the free adsorbate, and is negative for binding. A member that reacted in every start, or in effect in its lowest structure, is missing. Reactions weren't searched for and no barrier was calculated, so a member with no remark on a lower product may be only metastable too. Members can also differ in their cell, as each one's coverage shows, and unlike surfaces in their slab's thickness and in how fully they're ended."], "members": [{"member": "NH3", "note": "0.8 per nm²; N bonded to the surface's Hf at 2.33 Å, hydrogen-bonded, with 1 Hf–F bond of the slab opened; counted from a metastable form of the clean slab; its class is unchecked against measurements", "r²SCAN+rVV10": -1.63, "rev-vdW-DF2": -1.47, "RPBE-D3": -1.43, "HSE06-D3": -1.61, "ωB97M-V": -1.58}, {"member": "PH3", "note": "0.8 per nm²; P bonded to the surface's Hf at 2.83 Å, with 1 Hf–F bond of the slab opened; counted from a metastable form of the clean slab; its class is unchecked against measurements", "r²SCAN+rVV10": -0.87, "rev-vdW-DF2": -0.75, "RPBE-D3": -0.73, "HSE06-D3": -0.94, "ωB97M-V": -0.8}, {"member": "AsH3", "note": "0.8 per nm²; As bonded to the surface's Hf at 2.92 Å, with 1 Hf–F bond of the slab opened; counted from a metastable form of the clean slab; its class is unchecked against measurements", "r²SCAN+rVV10": -0.72, "rev-vdW-DF2": -0.58, "RPBE-D3": -0.6, "HSE06-D3": -0.82, "ωB97M-V": -0.69}], "agreement": {"margin": 0.05, "all methods": {"on_each_member's_sign": {"agree": 3, "disagree": 0}, "on_each_pair's_order": {"agree": 3, "disagree": 0}}, "rev-vdW-DF2 against r²SCAN+rVV10": {"on_each_member's_sign": {"agree": 3, "disagree": 0}, "on_each_pair's_order": {"agree": 3, "disagree": 0}, "mean_difference": 0.14, "mean_absolute_difference_as_percent_of_the_mean_size": 13.0, "mean_absolute_difference_in_changes_between_members_as_percent_of_their_mean_size": 4.4}, "RPBE-D3 against r²SCAN+rVV10": {"on_each_member's_sign": {"agree": 3, "disagree": 0}, "on_each_pair's_order": {"agree": 3, "disagree": 0}, "mean_difference": 0.153, "mean_absolute_difference_as_percent_of_the_mean_size": 14.3, "mean_absolute_difference_in_changes_between_members_as_percent_of_their_mean_size": 8.8}, "HSE06-D3 against r²SCAN+rVV10": {"on_each_member's_sign": {"agree": 3, "disagree": 0}, "on_each_pair's_order": {"agree": 3, "disagree": 0}, "mean_difference": -0.05, "mean_absolute_difference_as_percent_of_the_mean_size": 5.9, "mean_absolute_difference_in_changes_between_members_as_percent_of_their_mean_size": 13.2}, "ωB97M-V against r²SCAN+rVV10": {"on_each_member's_sign": {"agree": 3, "disagree": 0}, "on_each_pair's_order": {"agree": 3, "disagree": 0}, "mean_difference": 0.05, "mean_absolute_difference_as_percent_of_the_mean_size": 4.7, "mean_absolute_difference_in_changes_between_members_as_percent_of_their_mean_size": 4.4}}}]}